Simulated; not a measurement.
{"material": "I-4 Zr₃Te(100) on Fd-3m CoCr₂O₄(100)", "family": "metals on semiconductors and insulators", "design": {"substrate": "CoCr2O4", "film": "Zr3Te", "fit": 1}, "method": "Our DFT code. r²SCAN+rVV10 with PAW at 480 eV and a dipole correction, on two stoichiometric slabs that meet at one interface, in vacuum. A metal's slab is about 12 Å thick, and another's about 18 to 22 Å, or less in the densest crystals. The learned potential PET-MAD, with D3, thins the strained film, relaxes each slab's far face, and searches the placings of a few stored endings. It moves a magnetic metal, and some other magnets, only as a whole, and those thin as a usual metal does. For up to three pairs of endings, DFT then relaxes up to 6 Å on each side of the interface, with the rest of the film rigid, and the same atoms of each slab alone. The values are those of the pair with the highest work of separation less the cost of its two cuts, which is the potential's less what the bare slabs gain in DFT. Band edges are the unstrained bulk crystals' in HSE06, plus spin–orbit shifts from r²SCAN in VASP where an element is as heavy as Cu (in a magnet, only with Se, Br, Te or I). They are lined up by the atoms' potentials in each slab's middle, and followed to the interface along any field there. Where a metal's carriers enter r²SCAN's own bands, they are read just behind the relaxed atoms. The crystals were relaxed once beforehand in VASP's r²SCAN+rVV10, and PET-MAD ranked their faces.", "check_against_measurements": {"summary": "The barriers were compared with published measurements on 249 pairs, whatever face was measured and with a pair's two barriers related by its measured gap, and were 0.45 eV off for electrons and 0.53 for holes (root mean square), with the largest misses on wide gaps. Their differences between two substrates under one metal beat predicting none, though for electrons only narrowly without the gaps of over 5 eV, but those between two metals on one substrate didn't: they were 0.44 eV off against 0.38, though 70% of those measured at 0.2 eV or more had the right sign. The works were compared with those of 62 pairs, mostly from liquid drops on ceramics or glass and then raised by 28% (the median by which the solid metals' calculated surface energies exceed their liquids' measured surface tensions), and were 0.76 J/m² too high on average, most of all on nitrides, SiC and diamond, and their differences were worse than predicting none (1.04 against 0.54 J/m²). The dipole is unchecked. Where two metals' barriers were calculated to differ by 0.65 eV or more, the measured difference was typically a third of that, so a ranking of metals is the calculation's, and may not hold in real contacts. The 25 electron barriers that were calculated at 0.6 eV or less, with 1.5 eV or more for holes, were 0.5 eV too low on average. About a fifth of the library was added after this comparison: most of its magnets, ordered alloys and semimetals, every crystal of over 24 atoms, and those with Pr, Nd or a noble gas. Eleven electron barriers with those metals, seven of them Cr's, were then 0.77 eV off, or 0.43 without Cr on BN, which was 2.2 eV too low. Three more were stopped unfinished.", "properties": {"electron barrier": {"bar": "missed, with an error in a change of substrate of 0.63 eV, against a bar of 0.40 and 1.31 for predicting no change", "least_change_taken_as_resolved": "0.65 eV"}, "hole barrier": {"bar": "missed, with an error in a change of substrate of 0.80 eV, against a bar of 0.40 and 1.71 for predicting no change", "least_change_taken_as_resolved": "0.8 eV"}}, "failed": {"a barrier's change between two metals on one substrate": "an error of 0.44 eV, against a bar of 0.40 and 0.38 for predicting no change", "work of separation": "an error in a change of 1.04 J/m², against a bar of 0.45 and 0.54 for predicting no change"}}, "known_limit": "Against measurements of liquid metals on crystals with a gap, this method's works of separation did worse than predicting no change. They are those of ideal, clean faces, and can be many times the measured ones, above all on diamond, SiC and nitrides. Our DFT code often warns that a k-mesh, which is shifted off Γ, lacks the crystal's symmetry. For 107 bulk crystals with that warning, the HSE06 gaps were within 0.1 eV of VASP's. Its effect on the slabs is untested.", "no_result": "The electrons did not reach self-consistency.", "run_times": ["structure search with the learned potential PET-MAD and D3 (174 atoms): 1,040 s on 16 vCPUs (AMD EPYC).", "r²SCAN+rVV10 potentials and edges of a bulk crystal in our DFT code (14 atoms): 11 s on 16 vCPUs (AMD EPYC).", "HSE06 band edges of a bulk crystal in our DFT code (14 atoms): 33 s on 16 vCPUs (AMD EPYC).", "r²SCAN+rVV10 relaxation of a slab in our DFT code, with no result: 19,490 s on 60 vCPUs (Intel Xeon).", "r²SCAN+rVV10 relaxation of a slab in our DFT code, 4 runs (48 to 126 atoms): 131 to 2,812 s each on 16 vCPUs (Intel Xeon).", "r²SCAN+rVV10 single point of a slab in our DFT code, 4 runs (48 to 126 atoms): 50 to 611 s each on 16 vCPUs (Intel Xeon).", "r²SCAN+rVV10 relaxation of a slab in our DFT code, 6 runs (174 atoms): 3,711 to 4,389 s each on 60 vCPUs (AMD EPYC, Intel Xeon).", "r²SCAN+rVV10 single point of a slab in our DFT code (174 atoms): 1,305 s on 60 vCPUs (AMD EPYC).", "r²SCAN+rVV10 single point of a slab in our DFT code (174 atoms): 11,837 s on 60 vCPUs (Intel Xeon)."]}